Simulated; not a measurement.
{"material": "P-3m1 AgScSe₂(10-10) on Fm-3m Li₂O(111)", "family": "junctions of semiconductors and insulators", "design": {"substrate": "Li2O", "film": "AgScSe2", "fit": 1}, "method": "One abrupt interface between two stoichiometric slabs in vacuum, at 0 K, with the film strained to the substrate. Indices are on the axes of each space group's standard setting. Each crystal was relaxed beforehand in r²SCAN+rVV10 in VASP. The learned potential PET-MAD ranked its faces and endings, and with D3 chose the arrangement, and but for magnetic metals and some other magnets set the film's thinning and inner displacements and each slab's far face, which DFT holds as they are. r²SCAN+rVV10 in our DFT code (PAW, 480 eV, dipole correction) relaxed up to 6 Å on each side of the interface, and the same atoms of each slab alone, for up to three pairs of endings. The values are those of the pair with the highest work of separation less the cost of its two cuts, which is the potential's less what the bare slabs gain in DFT. Band edges are those of the unstrained bulk crystals in HSE06, plus any spin–orbit shift from r²SCAN in VASP, lined up by the atoms' potentials in each slab's middle, and followed to the interface along any field there.", "check_against_measurements": {"summary": "The valence offsets were compared with published measurements on 103 pairs, whatever face was measured, and the conduction offsets on 40, many of them derived from measured gaps. They were 0.91 and 0.93 eV off (root mean square). Half of the valence offsets were within 0.38 eV, but 19 missed by over 1 eV, and the worst by 3.9 eV. Sorted afterwards, those with a face that is said to be made neutral by a partly filled plane, or with a warning of a field, did no better than predicting no change, and those with a gap of over 6 eV were about 1.2 eV off. The work and the dipole are unchecked. About a fifth of the library was added after this comparison: most of its magnets, ordered alloys and semimetals, every crystal of over 24 atoms, and those with Pr, Nd or a noble gas.", "properties": {"valence offset": {"bar": "missed, with a mean error in a change of 0.92 eV, against a bar of 0.35 and 1.76 for predicting no change", "least_change_taken_as_resolved": "0.95 eV"}, "conduction offset": {"bar": "missed, with a mean error in a change of 0.70 eV, against a bar of 0.35 and 1.42 for predicting no change", "least_change_taken_as_resolved": "0.95 eV"}}}, "known_limit": "Our DFT code often warns that a k-mesh, which is shifted off Γ, lacks the crystal's symmetry. For 107 bulk crystals with that warning, the HSE06 gaps were within 0.1 eV of VASP's. Its effect on the slabs is untested.", "warnings": ["Nothing tests how far the two crystals would react in time, or whether this interface could be grown. Other faces, endings or oxygen contents can give very different values."], "substrate": {"formula": "Li2O", "space_group": "Fm-3m", "lattice_lengths_A": [4.565, 4.565, 4.565], "face": "(111)", "cells_in_the_ending": 1, "outer_planes_before_relaxing": "Li, O at 0.7 Å, Li at 1.3 Å, Li at 2.6 Å", "on_the_relaxed_bare_face": "each element's outermost atom lies at a depth of 0.0 Å for Li and 0.6 Å for O", "hse06_gap_eV": 6.67, "r2scan_rvv10_gap_without_spin_orbit_coupling_eV": 5.72, "spin_orbit_coupling_included": false, "bare_ionisation_energy_eV": 4.97, "bare_electron_affinity_eV": -1.69}, "film": {"formula": "AgScSe2", "space_group": "P-3m1", "lattice_lengths_A": [3.885, 3.885, 6.591], "face": "(10-10)", "cells_in_the_ending": 1, "outer_planes_before_relaxing": "Se, AgSc at 1.1 Å, Se at 2.2 Å", "on_the_relaxed_bare_face": "each element's outermost atom lies at a depth of 0.0 Å for Se, 1.2 Å for Ag and 1.3 Å for Sc", "note": "The lattice lengths are the unstrained crystal's, and the bare levels the strained film's.", "hse06_gap_eV": 1.35, "r2scan_rvv10_gap_without_spin_orbit_coupling_eV": 0.91, "spin_orbit_coupling_included": true, "bare_ionisation_energy_eV": 5.89, "bare_electron_affinity_eV": 4.54}, "fit": "3 cells of AgScSe₂(10-10) on 8 of Li₂O(111), with [0001] along [10-1], in 72.2 Å² and 252 atoms; the film is strained by −2.1% and −4.1% in the plane and +3.0% along its normal", "values": {"valence_offset_eV": -0.2, "conduction_offset_eV": -5.51, "work_of_separation_J_per_m2": 0.27, "shortest_distance_across_A": 2.72, "interface_dipole_eV": 0.72, "alignment": "staggered (type II), with the lower conduction edge in AgScSe₂ and the higher valence edge in Li₂O"}, "standard_errors": {}, "definitions": {"valence_offset_eV": "The film's valence edge less the substrate's.", "conduction_offset_eV": "The film's conduction edge less the substrate's.", "work_of_separation_J_per_m2": "The energy to part the interface into two relaxed slabs, with the film still strained.", "shortest_distance_across_A": "The shortest distance between an atom of the substrate and one of the film.", "interface_dipole_eV": "How far joining raises the film's levels against the substrate's, from where a common vacuum level puts them."}, "search": ["the learned potential PET-MAD, with D3's dispersion, relaxed 32 placings, and has a work of separation of 0.51 J/m² for this one", "Li₂O ends, before relaxing and in one cell of its face, in Li, O at 0.7 Å, Li at 1.3 Å, Li at 2.6 Å", "AgScSe₂ ends, before relaxing and in one cell of its face, in Se, AgSc at 1.1 Å, Se at 2.2 Å"], "other_endings": [], "bonding": "shortest distance across 2.72 Å (Se–Li, the film's atom first); contacts within 1.17 times their covalent radii and 0.7 Å of both atoms' shortest: Se–Li 4.2 per nm² at 2.72–2.76 Å", "structure": {"cell_A": [[6.455, 0.0, 0.0], [0.0, 11.181, 0.0], [0.0, 0.0, 56.0]], "symbols": "Li O Li Li O Li Li O Li Li O Li Li O Li Li O Li Li O Li Li O Li Li O Li Li O Li Li O Li Li O Li Li O Li Li O Li Li O Li Li O Li Li O Li Li O Li Li O Li Li O Li Li O Li Li O Li Li O Li Li O Li Li O Li Li O Li Li O Li Li O Li Li O Li Li O Li Li O Li Li O Li Li O Li Li O Li Li O Li Li O Li Li O Li Li O Li Li O Li Li O Li Li O Li Li O Li Li O Li Li O Li Li O Li Li O Li Li O Li Li O Li Li O Li Li O Li Li O Li Li O Li Li O Li Li O Li Li O Li Li O Li Se Ag Sc Se Se Ag Sc Se Se Ag Sc Se Se Ag Sc Se Se Ag Sc Se Se Ag Sc Se Se Ag Sc Se Se Ag Sc Se Se Ag Sc Se Se Ag Sc Se Se Ag Sc Se Se Ag Sc Se Se Ag Sc Se Se Ag Sc Se Se Ag Sc Se Se Ag Sc Se Se Ag Sc Se Se Ag Sc Se Se Ag Sc Se Se Ag Sc Se Se Ag Sc Se", "substrate_atoms": 168, "positions_from_the_learned_potential_A": [[0.0, 1.86, 6.69], [4.84, 2.79, 7.32], [1.62, 0.93, 7.98], [4.84, 2.79, 9.29], [1.62, 0.93, 9.95], [0.0, 1.86, 10.59], [1.61, 0.93, 11.9], [0.0, 1.86, 12.56], [4.84, 2.8, 13.22], [0.0, 1.86, 14.53], [4.84, 2.8, 15.19], [1.61, 0.93, 15.85], [4.84, 2.8, 17.17], [1.61, 0.93, 17.83], [0.0, 1.86, 18.49], [1.61, 0.94, 19.8], [0.01, 1.86, 20.44], [4.84, 2.8, 21.12], [6.45, 1.86, 22.46], [0.0, 11.18, 23.09], [1.64, 0.92, 23.73], [3.23, 1.86, 6.69], [1.62, 2.79, 7.32], [4.85, 0.93, 7.98], [1.61, 2.79, 9.29], [4.85, 0.93, 9.95], [3.23, 1.86, 10.59], [4.84, 0.93, 11.9], [3.23, 1.86, 12.56], [1.61, 2.8, 13.22], [3.23, 1.86, 14.53], [1.61, 2.8, 15.19], [4.84, 0.93, 15.85], [1.61, 2.8, 17.17], [4.84, 0.93, 17.83], [3.23, 1.86, 18.49], [4.84, 0.94, 19.81], [3.23, 1.87, 20.43], [1.61, 2.79, 21.14], [3.24, 1.86, 22.44], [3.22, 11.16, 23.0], [4.83, 0.92, 23.76], [1.62, 4.66, 6.69], [0.0, 5.59, 7.32], [3.23, 3.73, 7.98], [0.0, 5.59, 9.29], [3.23, 3.73, 9.95], [1.61, 4.66, 10.59], [3.23, 3.73, 11.9], [1.61, 4.66, 12.56], [0.0, 5.59, 13.22], [1.61, 4.66, 14.53], [0.0, 5.59, 15.19], [3.23, 3.73, 15.85], [0.0, 5.59, 17.17], [3.23, 3.73, 17.83], [1.61, 4.66, 18.49], [3.22, 3.72, 19.81], [1.61, 4.65, 20.44], [6.45, 5.58, 21.12], [1.61, 4.66, 22.46], [1.61, 2.8, 23.11], [3.25, 3.72, 23.75], [0.0, 7.45, 6.69], [4.84, 8.38, 7.32], [1.62, 6.52, 7.98], [4.84, 8.38, 9.29], [1.62, 6.52, 9.95], [0.0, 7.45, 10.59], [1.61, 6.52, 11.9], [0.0, 7.45, 12.56], [4.84, 8.39, 13.22], [0.0, 7.45, 14.53], [4.84, 8.39, 15.19], [1.61, 6.52, 15.85], [4.84, 8.39, 17.17], [1.61, 6.52, 17.83], [0.0, 7.45, 18.49], [1.61, 6.52, 19.8], [6.46, 7.45, 20.42], [4.85, 8.39, 21.08], [6.43, 7.44, 22.42], [6.45, 5.6, 23.09], [1.63, 6.55, 23.66], [4.84, 4.66, 6.69], [3.23, 5.59, 7.32], [0.0, 3.73, 7.98], [3.23, 5.59, 9.29], [0.0, 3.73, 9.95], [4.84, 4.66, 10.59], [6.46, 3.73, 11.9], [4.84, 4.66, 12.56], [3.23, 5.59, 13.22], [4.84, 4.66, 14.53], [3.23, 5.59, 15.19], [6.46, 3.73, 15.85], [3.23, 5.59, 17.17], [0.0, 3.73, 17.83], [4.84, 4.66, 18.49], [0.0, 3.73, 19.81], [4.84, 4.66, 20.43], [3.22, 5.59, 21.1], [4.82, 4.68, 22.44], [4.85, 2.8, 23.05], [6.42, 3.75, 23.74], [3.23, 7.45, 6.69], [1.62, 8.38, 7.32], [4.85, 6.52, 7.98], [1.61, 8.38, 9.29], [4.85, 6.52, 9.95], [3.23, 7.45, 10.59], [4.84, 6.52, 11.9], [3.23, 7.45, 12.56], [1.61, 8.39, 13.22], [3.23, 7.45, 14.53], [1.61, 8.39, 15.19], [4.84, 6.52, 15.85], [1.61, 8.39, 17.17], [4.84, 6.52, 17.83], [3.23, 7.45, 18.49], [4.84, 6.52, 19.8], [3.23, 7.46, 20.41], [1.6, 8.38, 21.1], [3.24, 7.47, 22.39], [3.21, 5.62, 23.01], [4.8, 6.54, 23.75], [1.62, 10.25, 6.69], [0.0, 11.18, 7.32], [3.23, 9.32, 7.98], [0.0, 11.18, 9.29], [3.23, 9.32, 9.95], [1.61, 10.25, 10.59], [3.23, 9.32, 11.9], [1.61, 10.25, 12.56], [0.0, 11.18, 13.22], [1.61, 10.25, 14.53], [0.0, 11.18, 15.19], [3.23, 9.32, 15.85], [0.0, 11.18, 17.17], [3.23, 9.32, 17.83], [1.61, 10.25, 18.49], [3.22, 9.32, 19.8], [1.61, 10.25, 20.42], [0.0, 11.18, 21.12], [1.62, 10.24, 22.42], [1.6, 8.39, 23.03], [3.23, 9.3, 23.7], [4.84, 10.25, 6.69], [3.23, 11.18, 7.32], [0.0, 9.32, 7.98], [3.23, 11.18, 9.29], [0.0, 9.32, 9.95], [4.84, 10.25, 10.59], [6.46, 9.32, 11.9], [4.84, 10.25, 12.56], [3.23, 11.18, 13.22], [4.84, 10.25, 14.53], [3.23, 11.18, 15.19], [6.46, 9.32, 15.85], [3.23, 11.18, 17.17], [0.0, 9.32, 17.83], [4.84, 10.25, 18.49], [6.45, 9.32, 19.79], [4.84, 10.26, 20.42], [3.22, 0.0, 21.09], [4.83, 10.26, 22.41], [4.85, 8.39, 22.99], [6.44, 9.31, 23.68], [0.59, 0.9, 49.31], [5.38, 10.22, 48.04], [1.89, 10.22, 48.01], [3.6, 0.9, 47.03], [0.61, 10.22, 45.72], [5.33, 0.91, 44.67], [2.18, 0.9, 44.64], [3.69, 10.22, 43.46], [0.67, 0.88, 42.37], [5.41, 10.21, 41.18], [2.18, 10.21, 41.18], [3.69, 0.9, 40.0], [0.67, 10.19, 38.9], [5.41, 0.89, 37.71], [2.18, 0.89, 37.72], [3.69, 2.77, 36.53], [0.67, 0.88, 35.44], [5.41, 10.21, 34.25], [2.18, 10.21, 34.25], [3.69, 0.9, 33.06], [0.67, 10.19, 31.97], [5.48, 0.88, 30.79], [2.18, 0.88, 30.82], [3.73, 2.74, 29.69], [0.7, 0.88, 28.39], [5.4, 10.23, 27.32], [2.41, 10.19, 27.49], [3.67, 0.88, 26.13], [0.59, 4.63, 49.31], [5.38, 2.77, 48.04], [1.89, 2.77, 48.01], [3.6, 4.63, 47.03], [0.61, 2.77, 45.72], [5.33, 4.63, 44.67], [2.18, 4.63, 44.64], [3.69, 2.77, 43.46], [0.67, 4.6, 42.37], [5.41, 2.76, 41.18], [2.18, 2.76, 41.18], [3.69, 4.63, 40.0], [0.67, 2.74, 38.9], [5.41, 4.62, 37.71], [2.18, 4.62, 37.72], [3.69, 6.5, 36.53], [0.67, 4.6, 35.44], [5.41, 2.76, 34.25], [2.18, 2.76, 34.25], [3.69, 4.63, 33.06], [0.67, 2.74, 31.97], [5.48, 4.57, 30.8], [2.19, 4.61, 30.82], [3.78, 6.47, 29.72], [0.73, 4.61, 28.41], [5.38, 2.72, 27.4], [2.41, 2.76, 27.44], [3.79, 4.62, 26.17], [0.59, 8.35, 49.31], [5.38, 6.49, 48.04], [1.89, 6.49, 48.01], [3.6, 8.35, 47.03], [0.61, 6.49, 45.72], [5.33, 8.36, 44.67], [2.18, 8.36, 44.64], [3.69, 6.5, 43.46], [0.67, 8.33, 42.37], [5.41, 6.48, 41.18], [2.18, 6.48, 41.18], [3.69, 8.36, 40.0], [0.67, 6.47, 38.9], [5.41, 8.35, 37.71], [2.18, 8.35, 37.72], [3.69, 10.22, 36.53], [0.67, 8.33, 35.44], [5.41, 6.48, 34.25], [2.18, 6.48, 34.25], [3.69, 8.36, 33.06], [0.67, 6.47, 31.97], [5.49, 8.34, 30.8], [2.19, 8.34, 30.82], [3.76, 10.2, 29.69], [0.72, 8.33, 28.41], [5.45, 6.48, 27.35], [2.45, 6.47, 27.51], [3.71, 8.33, 26.15]], "relaxed_positions_A": [[0.0, 1.86, 6.69], [4.84, 2.79, 7.32], [1.62, 0.93, 7.98], [4.84, 2.79, 9.29], [1.62, 0.93, 9.95], [0.0, 1.86, 10.59], [1.61, 0.93, 11.9], [0.0, 1.86, 12.56], [4.84, 2.8, 13.22], [0.0, 1.86, 14.53], [4.84, 2.8, 15.19], [1.61, 0.93, 15.85], [4.84, 2.8, 17.17], [1.61, 0.93, 17.83], [0.0, 1.86, 18.49], [1.61, 0.93, 19.8], [0.0, 1.86, 20.47], [4.85, 2.8, 21.12], [6.45, 1.86, 22.47], [0.01, 11.17, 23.13], [1.64, 0.92, 23.75], [3.23, 1.86, 6.69], [1.62, 2.79, 7.32], [4.85, 0.93, 7.98], [1.61, 2.79, 9.29], [4.85, 0.93, 9.95], [3.23, 1.86, 10.59], [4.84, 0.93, 11.9], [3.23, 1.86, 12.56], [1.61, 2.8, 13.22], [3.23, 1.86, 14.53], [1.61, 2.8, 15.19], [4.84, 0.93, 15.85], [1.61, 2.8, 17.17], [4.84, 0.93, 17.83], [3.23, 1.86, 18.49], [4.84, 0.93, 19.8], [3.23, 1.87, 20.46], [1.61, 2.79, 21.13], [3.24, 1.86, 22.44], [3.23, 11.17, 23.05], [4.83, 0.92, 23.76], [1.62, 4.66, 6.69], [0.0, 5.59, 7.32], [3.23, 3.73, 7.98], [0.0, 5.59, 9.29], [3.23, 3.73, 9.95], [1.61, 4.66, 10.59], [3.23, 3.73, 11.9], [1.61, 4.66, 12.56], [0.0, 5.59, 13.22], [1.61, 4.66, 14.53], [0.0, 5.59, 15.19], [3.23, 3.73, 15.85], [0.0, 5.59, 17.17], [3.23, 3.73, 17.83], [1.61, 4.66, 18.49], [3.23, 3.72, 19.81], [1.61, 4.65, 20.46], [6.46, 5.59, 21.12], [1.62, 4.65, 22.45], [1.61, 2.79, 23.14], [3.25, 3.73, 23.76], [0.0, 7.45, 6.69], [4.84, 8.38, 7.32], [1.62, 6.52, 7.98], [4.84, 8.38, 9.29], [1.62, 6.52, 9.95], [0.0, 7.45, 10.59], [1.61, 6.52, 11.9], [0.0, 7.45, 12.56], [4.84, 8.39, 13.22], [0.0, 7.45, 14.53], [4.84, 8.39, 15.19], [1.61, 6.52, 15.85], [4.84, 8.39, 17.17], [1.61, 6.52, 17.83], [0.0, 7.45, 18.49], [1.61, 6.52, 19.8], [6.46, 7.45, 20.45], [4.85, 8.39, 21.1], [6.44, 7.45, 22.43], [6.45, 5.6, 23.12], [1.63, 6.54, 23.69], [4.84, 4.66, 6.69], [3.23, 5.59, 7.32], [0.0, 3.73, 7.98], [3.23, 5.59, 9.29], [0.0, 3.73, 9.95], [4.84, 4.66, 10.59], [6.46, 3.73, 11.9], [4.84, 4.66, 12.56], [3.23, 5.59, 13.22], [4.84, 4.66, 14.53], [3.23, 5.59, 15.19], [6.46, 3.73, 15.85], [3.23, 5.59, 17.17], [0.0, 3.73, 17.83], [4.84, 4.66, 18.49], [0.0, 3.72, 19.8], [4.84, 4.66, 20.46], [3.22, 5.59, 21.11], [4.83, 4.67, 22.44], [4.85, 2.8, 23.09], [6.43, 3.74, 23.74], [3.23, 7.45, 6.69], [1.62, 8.38, 7.32], [4.85, 6.52, 7.98], [1.61, 8.38, 9.29], [4.85, 6.52, 9.95], [3.23, 7.45, 10.59], [4.84, 6.52, 11.9], [3.23, 7.45, 12.56], [1.61, 8.39, 13.22], [3.23, 7.45, 14.53], [1.61, 8.39, 15.19], [4.84, 6.52, 15.85], [1.61, 8.39, 17.17], [4.84, 6.52, 17.83], [3.23, 7.45, 18.49], [4.84, 6.52, 19.8], [3.22, 7.46, 20.44], [1.61, 8.39, 21.11], [3.24, 7.46, 22.41], [3.22, 5.61, 23.05], [4.81, 6.54, 23.75], [1.62, 10.25, 6.69], [0.0, 11.18, 7.32], [3.23, 9.32, 7.98], [0.0, 11.18, 9.29], [3.23, 9.32, 9.95], [1.61, 10.25, 10.59], [3.23, 9.32, 11.9], [1.61, 10.25, 12.56], [0.0, 11.18, 13.22], [1.61, 10.25, 14.53], [0.0, 11.18, 15.19], [3.23, 9.32, 15.85], [0.0, 11.18, 17.17], [3.23, 9.32, 17.83], [1.61, 10.25, 18.49], [3.23, 9.32, 19.8], [1.61, 10.25, 20.45], [0.0, 11.18, 21.12], [1.62, 10.24, 22.44], [1.61, 8.39, 23.08], [3.24, 9.3, 23.73], [4.84, 10.25, 6.69], [3.23, 11.18, 7.32], [0.0, 9.32, 7.98], [3.23, 11.18, 9.29], [0.0, 9.32, 9.95], [4.84, 10.25, 10.59], [6.46, 9.32, 11.9], [4.84, 10.25, 12.56], [3.23, 11.18, 13.22], [4.84, 10.25, 14.53], [3.23, 11.18, 15.19], [6.46, 9.32, 15.85], [3.23, 11.18, 17.17], [0.0, 9.32, 17.83], [4.84, 10.25, 18.49], [6.46, 9.32, 19.8], [4.85, 10.26, 20.45], [3.22, 0.0, 21.1], [4.83, 10.25, 22.42], [4.85, 8.39, 23.05], [6.44, 9.31, 23.7], [0.55, 0.9, 49.37], [5.35, 10.22, 48.1], [1.85, 10.22, 48.07], [3.56, 0.9, 47.09], [0.57, 10.22, 45.78], [5.29, 0.9, 44.73], [2.14, 0.9, 44.7], [3.66, 10.22, 43.52], [0.64, 0.87, 42.43], [5.37, 10.21, 41.24], [2.15, 10.21, 41.24], [3.66, 0.9, 40.06], [0.64, 10.19, 38.96], [5.37, 0.89, 37.78], [2.15, 0.89, 37.78], [3.66, 2.76, 36.59], [0.64, 0.87, 35.5], [5.37, 10.21, 34.31], [2.15, 10.21, 34.31], [3.66, 0.9, 33.13], [0.64, 10.19, 32.03], [5.47, 0.88, 30.78], [2.17, 0.88, 30.87], [3.72, 2.74, 29.77], [0.69, 0.88, 28.47], [5.44, 10.22, 27.31], [2.41, 10.19, 27.53], [3.68, 0.88, 26.23], [0.55, 4.62, 49.37], [5.35, 2.76, 48.1], [1.85, 2.76, 48.07], [3.56, 4.62, 47.09], [0.57, 2.76, 45.78], [5.29, 4.63, 44.73], [2.14, 4.63, 44.7], [3.66, 2.76, 43.52], [0.64, 4.6, 42.43], [5.37, 2.75, 41.24], [2.15, 2.75, 41.24], [3.66, 4.63, 40.06], [0.64, 2.73, 38.96], [5.37, 4.62, 37.78], [2.15, 4.62, 37.78], [3.66, 6.49, 36.59], [0.64, 4.6, 35.5], [5.37, 2.75, 34.31], [2.15, 2.75, 34.31], [3.66, 4.63, 33.13], [0.64, 2.73, 32.03], [5.48, 4.58, 30.78], [2.17, 4.6, 30.88], [3.75, 6.47, 29.79], [0.7, 4.61, 28.48], [5.44, 2.71, 27.35], [2.41, 2.75, 27.51], [3.77, 4.61, 26.28], [0.55, 8.35, 49.37], [5.35, 6.49, 48.1], [1.85, 6.49, 48.07], [3.56, 8.35, 47.09], [0.57, 6.49, 45.78], [5.29, 8.36, 44.73], [2.14, 8.35, 44.7], [3.66, 6.49, 43.52], [0.64, 8.33, 42.43], [5.37, 6.48, 41.24], [2.15, 6.48, 41.24], [3.66, 8.35, 40.06], [0.64, 6.46, 38.96], [5.37, 8.34, 37.78], [2.15, 8.34, 37.78], [3.66, 10.22, 36.59], [0.64, 8.33, 35.5], [5.37, 6.48, 34.31], [2.15, 6.48, 34.31], [3.66, 8.35, 33.13], [0.64, 6.46, 32.03], [5.48, 8.34, 30.78], [2.17, 8.33, 30.88], [3.74, 10.2, 29.77], [0.7, 8.33, 28.48], [5.48, 6.48, 27.33], [2.43, 6.46, 27.56], [3.73, 8.33, 26.26]], "largest_force_eV_per_A": 0.027}, "notes_on_the_results": {"warnings": ["In the slab of AgScSe₂, the elements' potentials have shifted from the bulk's by amounts that differ by 0.28 eV, and their mean places its edges."]}, "run_times": ["structure search with the learned potential PET-MAD and D3 (252 atoms): 426 s on 16 vCPUs (AMD EPYC).", "r²SCAN+rVV10 potentials and edges of a bulk crystal in our DFT code, 2 runs (3 to 4 atoms): 3 to 4 s each on 16 vCPUs (AMD EPYC).", "HSE06 band edges of a bulk crystal in our DFT code, 2 runs (3 to 4 atoms): 4 to 14 s each on 16 vCPUs (AMD EPYC).", "r²SCAN+rVV10 relaxation of a slab in our DFT code, 3 runs (84 to 252 atoms): 61 to 1,530 s each on 16 vCPUs (AMD EPYC).", "r²SCAN+rVV10 single point of a slab in our DFT code, 3 runs (84 to 252 atoms): 30 to 941 s each on 16 vCPUs (AMD EPYC, Intel Xeon)."]}